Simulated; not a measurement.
{"series": "Thermal ALD from Ru(tmm)(CO)3 and O3", "what_changes": "the film or its face", "about": "These values are gathered from the members' own records, and the series may have further members that aren't given here. A pair of members is compared in the methods that have both. The methods disagree on it if two put it in opposite orders, each by more than any stated margin, and it's otherwise too close to tell if one is within that margin. Signs are counted likewise. A percentage is null where the mean size is within the margin. Agreement between methods doesn't show that they're right.", "quantities": [{"quantity": "the lowest temperature at which the film grows, limited or not, in K", "methods_and_checks": ["Our own mean-field simulations of thermal ALD on one face of the film, every 25 °C from 50 to 650 °C, with rate constants from plane-wave DFT: rev-vdW-DF2's structures and vibrations, and each functional's single points. Doses are 10 Pa of the precursor for 2 s and 100 Pa of each co-reactant for 10 s. optB88-vdW is close kin to rev-vdW-DF2, and RPBE has no dispersion, which can give a molecule a false barrier to landing. The model has only the film's own surface and buries free carbon only where a quantity says so, so it can miss the decomposition that ends a real window. It assumes that by-products never return, so that an uphill cycle can run, that a dose of Si or B limits itself, and that just one layer of a compound film can react in a cycle, and mixes freely. It also assumes that H and a co-reactant's own species don't crowd the precursor's, though in DFT's layers they do. Many windows rest on that, so a note gives rev-vdW-DF2's value with shared crowding where it differs. Each cycle has its own list of steps, whose choice can change a carbon-bearing precursor's growth hundreds of times, and decide whether there is any. A full layer can jam, since a step's products need their whole size in it, which can give a false lack of growth. Growth can be very sensitive to those sizes: making one residue 7% smaller cut one cycle's a hundredfold, and giving fragments that differ only in H their own sizes, in place of one, moved some onsets by over 200 K, in several functionals alike. Growth counts as the film's where it's near its composition, the precursor doesn't go on depositing with its residues, and no one foreign solid stays favoured, with over one atom a nm² of its foreign elements on the face, through all the doses (in unlimited growth, the precursor's) of the last cycle, or of most of the last ones where they swing. One usually is after some dose, so a real film may be impure. Growth doesn't count as self-limited where a longer dose of the precursor, or of a co-reactant with Al or Zn, was found to raise the deposit steeply, to several layers. All four functionals put every checked deposition from a halide, a carbonyl or RuO4 too far uphill, by about half of its enthalpy's mean size, so a lack of growth, or etching, may be false even where they agree. This model missed our pass mark against published processes (70% of each outcome right, and temperatures within 50 K, better than guessing their median and 75% in order). So did an earlier version, whose cases guided its changes. It ran at its own doses, on flat faces, and is fitted to no case, but wasn't built blind to any. Growth counted, self-limited or not, at any temperature that the paper tried, unless one foreign solid stayed favoured. The figures are rev-vdW-DF2's. Its new cases are too few for a pass. Of 6 processes that grew the metal, it grew it in 3, but all of those are just old cases with one more dose. In 6 that grew an oxide or a nitride, it grew no metal, but nothing else either. For 7 precursors, its temperatures of decomposition were a mean 219 K from the published ones (42% of the absolute temperature; +162 K with its sign), or 120 K (23%; +40 K) if their carbon can become graphite, against 85 K for guessing their median. Many of the published ones are only upper bounds, and one is disputed. On the old cases, which are no test of the changes, it grew the metal in 19 of the 24 that did (RPBE in 4, and rev-vdW-DF2 in 2 if every adsorbate crowds every other), and wrongly in 3 of the 11 that didn't. It was off by 78 K (16%; +58 K) in 18 lowest reported temperatures of growth, against 47 K for guessing, and by 267 K (50%; +255 K) in 8 of decomposition, or 126 K (24%; +37 K) with graphite, against 86 K. Temperatures outside 50 to 650 °C count as those ends, and without graphite 9 of the 15 precursors didn't decompose below 650 °C. Most of the processes that grew the metal burn the ligands of Ru, Rh or Ir, and none confirms the model's growth from a chloride, or of a silicide or an aluminide. The model also missed our pass mark on published processes for Co, Cu, Ni, Pt, W and four nitrides, with no silicide or aluminide among them. They were listed beforehand, but the model was then changed after runs on closely related cycles, and a few weren't calculated. In rev-vdW-DF2 it grew the metal in 13 of 15 that did (7 if every adsorbate crowds every other, and 4 in RPBE), though two of those were only a Cu precursor's own decomposition. The count stayed at 13 until more of nitrogen's steps were added, which made it 14, but that came after these results had been seen, so the gain is no test. It grew the metal in just 2 of 12 more that had been set aside as poorer tests. It grew a conducting nitride in 2 of 10 that did, and only from 450 °C. Of 28 that gave an oxide, another nitride or nothing, it wrongly grew the conductor in 11 (4 with that crowding), and nothing in 14. With O₂ or O₃ as the only co-reactant, all 12 processes of Co, Cu, Ni and W really gave oxides, but it gave the metal in 7. It was off by a mean 122 K (23% of the absolute temperature; +89 K with its sign) in 11 lowest reported temperatures of growth, most of all on the nitrides, against 79 K for guessing their median. In 11 temperatures of decomposition, many only bounds and none on Cu or Ni, it was off by 264 K (51%; +264 K), or 135 K (26%; +84 K) with graphite, against 66 K. Those figures count as 650 °C the 2 that didn't grow below that, and the 7 that didn't decompose (1 with graphite)."], "members": [{"member": "Ru(0001)", "note": "With shared crowding, none. At 250 °C rev-vdW-DF2 favours solid C after Ru(tmm)(CO)3, by 1.01 eV an atom; and RuO2 after O3, by 0.84 eV an atom. The model keeps such atoms on top, for another dose to remove, so a real film may be less pure, or that solid. The precursor's carbon has no sink in the model's main runs, so any that stays shuts the face, and limits the growth by assumption. A lack of deposition by the precursor alone, or a window's upper end, is therefore no sign that it's stable. In the other limit, if its carbon can also become graphite with no barrier, which may be too easy, the precursor alone first goes on depositing at 300 °C in rev-vdW-DF2. Only bare C atoms and chains become graphite, so any other fragments can jam the face, and delay that by over 100 K.", "rev-vdW-DF2": 373.0, "r²SCAN+rVV10": 423.0, "optB88-vdW": 373.0, "RPBE": 398.0}, {"member": "Ru(10-11)", "note": "With shared crowding, 923 K. At 250 °C rev-vdW-DF2 favours solid C after Ru(tmm)(CO)3, by 0.78 eV an atom; and RuO2 after O3, by 0.75 eV an atom. The model keeps such atoms on top, for another dose to remove, so a real film may be less pure, or that solid. The precursor's carbon has no sink in the model's main runs, so any that stays shuts the face, and limits the growth by assumption. A lack of deposition by the precursor alone, or a window's upper end, is therefore no sign that it's stable. In the other limit, if its carbon can also become graphite with no barrier, which may be too easy, the precursor alone first goes on depositing at 275 °C in rev-vdW-DF2. Only bare C atoms and chains become graphite, so any other fragments can jam the face, and delay that by over 100 K. RuO3 leaves as fast as its vapour pressure in the model allows at 650 °C in r²SCAN+rVV10. That rate is an upper bound, and the pressure can be several powers of ten off, so any etching, onset or end of growth there is unsure. Near or below the simulated amounts of O*, DFT's layers rebuild the face or react, so their saturation is unsure, and a real face may go on reacting.", "rev-vdW-DF2": 373.0, "r²SCAN+rVV10": 423.0, "optB88-vdW": 373.0, "RPBE": 398.0}, {"member": "Ru(10-15)", "note": "With shared crowding, 748 K. At 275 °C rev-vdW-DF2 favours solid C after Ru(tmm)(CO)3, by 0.94 eV an atom; and RuO2 after O3, by 0.70 eV an atom. The model keeps such atoms on top, for another dose to remove, so a real film may be less pure, or that solid. In the model all sites are alike, and each fragment and top has the best place that was found, so on this face every site can act as the step's edge, and the terraces have no paths of their own. As the precursor lands, a ligand already lets go of much of its hold on the metal, so its binding includes that, and its first barriers aren't those of the whole molecule. Whether a search finds such a form is partly chance, and can make similar precursors' binding differ by over 2 eV. The precursor's carbon has no sink in the model's main runs, so any that stays shuts the face, and limits the growth by assumption. A lack of deposition by the precursor alone, or a window's upper end, is therefore no sign that it's stable. In the other limit, if its carbon can also become graphite with no barrier, which may be too easy, the precursor alone first goes on depositing at 125 °C in rev-vdW-DF2. Only bare C atoms and chains become graphite, so any other fragments can jam the face, and delay that by over 100 K. RuO2 or RuO3 leaves as fast as its vapour pressure in the model allows at 550 to 650 °C in rev-vdW-DF2; 600 to 650 °C in r²SCAN+rVV10; 525 to 650 °C in optB88-vdW; 400 to 600 °C in RPBE. That rate is an upper bound, and the pressure can be several powers of ten off, so any etching, onset or end of growth there is unsure. Up to 400 °C the film is etched as RuO4 in only some functionals (275 to 400 °C in RPBE), so that may be their error. Near or below the simulated amounts of O*, DFT's layers rebuild the face or react, so their saturation is unsure, and a real face may go on reacting.", "rev-vdW-DF2": 398.0, "r²SCAN+rVV10": 398.0, "optB88-vdW": 423.0, "RPBE": 473.0}], "agreement": {"margin": 25.0, "all methods but RPBE": {"on_each_member's_sign": {"agree": 3, "disagree": 0}, "on_each_pair's_order": {"agree": 0, "disagree": 0, "too_close_to_tell": 3}}, "all methods": {"on_each_member's_sign": {"agree": 3, "disagree": 0}, "on_each_pair's_order": {"agree": 0, "disagree": 0, "too_close_to_tell": 3}}, "r²SCAN+rVV10 against rev-vdW-DF2": {"on_each_member's_sign": {"agree": 3, "disagree": 0}, "on_each_pair's_order": {"agree": 0, "disagree": 0, "too_close_to_tell": 3}, "mean_difference": 33.3, "mean_absolute_difference_as_percent_of_the_mean_size": 8.7, "mean_absolute_difference_in_changes_between_members_as_percent_of_their_mean_size": null}, "optB88-vdW against rev-vdW-DF2": {"on_each_member's_sign": {"agree": 3, "disagree": 0}, "on_each_pair's_order": {"agree": 0, "disagree": 0, "too_close_to_tell": 3}, "mean_difference": 8.33, "mean_absolute_difference_as_percent_of_the_mean_size": 2.2, "mean_absolute_difference_in_changes_between_members_as_percent_of_their_mean_size": null}, "RPBE against rev-vdW-DF2": {"on_each_member's_sign": {"agree": 3, "disagree": 0}, "on_each_pair's_order": {"agree": 0, "disagree": 0, "too_close_to_tell": 3}, "mean_difference": 41.7, "mean_absolute_difference_as_percent_of_the_mean_size": 10.9, "mean_absolute_difference_in_changes_between_members_as_percent_of_their_mean_size": null}}}, {"quantity": "the lowest temperature at which one dose of the precursor by itself leaves a C atom a nm² in broken ligands, in K", "methods_and_checks": ["Our own mean-field simulations of thermal ALD on one face of the film, every 25 °C from 50 to 650 °C, with rate constants from plane-wave DFT: rev-vdW-DF2's structures and vibrations, and each functional's single points. Doses are 10 Pa of the precursor for 2 s and 100 Pa of each co-reactant for 10 s. optB88-vdW is close kin to rev-vdW-DF2, and RPBE has no dispersion, which can give a molecule a false barrier to landing. The model has only the film's own surface and buries free carbon only where a quantity says so, so it can miss the decomposition that ends a real window. It assumes that by-products never return, so that an uphill cycle can run, that a dose of Si or B limits itself, and that just one layer of a compound film can react in a cycle, and mixes freely. It also assumes that H and a co-reactant's own species don't crowd the precursor's, though in DFT's layers they do. Many windows rest on that, so a note gives rev-vdW-DF2's value with shared crowding where it differs. Each cycle has its own list of steps, whose choice can change a carbon-bearing precursor's growth hundreds of times, and decide whether there is any. A full layer can jam, since a step's products need their whole size in it, which can give a false lack of growth. Growth can be very sensitive to those sizes: making one residue 7% smaller cut one cycle's a hundredfold, and giving fragments that differ only in H their own sizes, in place of one, moved some onsets by over 200 K, in several functionals alike. Growth counts as the film's where it's near its composition, the precursor doesn't go on depositing with its residues, and no one foreign solid stays favoured, with over one atom a nm² of its foreign elements on the face, through all the doses (in unlimited growth, the precursor's) of the last cycle, or of most of the last ones where they swing. One usually is after some dose, so a real film may be impure. Growth doesn't count as self-limited where a longer dose of the precursor, or of a co-reactant with Al or Zn, was found to raise the deposit steeply, to several layers. All four functionals put every checked deposition from a halide, a carbonyl or RuO4 too far uphill, by about half of its enthalpy's mean size, so a lack of growth, or etching, may be false even where they agree. This model missed our pass mark against published processes (70% of each outcome right, and temperatures within 50 K, better than guessing their median and 75% in order). So did an earlier version, whose cases guided its changes. It ran at its own doses, on flat faces, and is fitted to no case, but wasn't built blind to any. Growth counted, self-limited or not, at any temperature that the paper tried, unless one foreign solid stayed favoured. The figures are rev-vdW-DF2's. Its new cases are too few for a pass. Of 6 processes that grew the metal, it grew it in 3, but all of those are just old cases with one more dose. In 6 that grew an oxide or a nitride, it grew no metal, but nothing else either. For 7 precursors, its temperatures of decomposition were a mean 219 K from the published ones (42% of the absolute temperature; +162 K with its sign), or 120 K (23%; +40 K) if their carbon can become graphite, against 85 K for guessing their median. Many of the published ones are only upper bounds, and one is disputed. On the old cases, which are no test of the changes, it grew the metal in 19 of the 24 that did (RPBE in 4, and rev-vdW-DF2 in 2 if every adsorbate crowds every other), and wrongly in 3 of the 11 that didn't. It was off by 78 K (16%; +58 K) in 18 lowest reported temperatures of growth, against 47 K for guessing, and by 267 K (50%; +255 K) in 8 of decomposition, or 126 K (24%; +37 K) with graphite, against 86 K. Temperatures outside 50 to 650 °C count as those ends, and without graphite 9 of the 15 precursors didn't decompose below 650 °C. Most of the processes that grew the metal burn the ligands of Ru, Rh or Ir, and none confirms the model's growth from a chloride, or of a silicide or an aluminide. The model also missed our pass mark on published processes for Co, Cu, Ni, Pt, W and four nitrides, with no silicide or aluminide among them. They were listed beforehand, but the model was then changed after runs on closely related cycles, and a few weren't calculated. In rev-vdW-DF2 it grew the metal in 13 of 15 that did (7 if every adsorbate crowds every other, and 4 in RPBE), though two of those were only a Cu precursor's own decomposition. The count stayed at 13 until more of nitrogen's steps were added, which made it 14, but that came after these results had been seen, so the gain is no test. It grew the metal in just 2 of 12 more that had been set aside as poorer tests. It grew a conducting nitride in 2 of 10 that did, and only from 450 °C. Of 28 that gave an oxide, another nitride or nothing, it wrongly grew the conductor in 11 (4 with that crowding), and nothing in 14. With O₂ or O₃ as the only co-reactant, all 12 processes of Co, Cu, Ni and W really gave oxides, but it gave the metal in 7. It was off by a mean 122 K (23% of the absolute temperature; +89 K with its sign) in 11 lowest reported temperatures of growth, most of all on the nitrides, against 79 K for guessing their median. In 11 temperatures of decomposition, many only bounds and none on Cu or Ni, it was off by 264 K (51%; +264 K), or 135 K (26%; +84 K) with graphite, against 66 K. Those figures count as 650 °C the 2 that didn't grow below that, and the 7 that didn't decompose (1 with graphite)."], "members": [{"member": "Ru(0001)", "note": "Perhaps lower in rev-vdW-DF2, r²SCAN+rVV10, optB88-vdW and RPBE. The precursor's carbon has no sink in the model's main runs, so any that stays shuts the face, and limits the growth by assumption. A lack of deposition by the precursor alone, or a window's upper end, is therefore no sign that it's stable. In the other limit, if its carbon can also become graphite with no barrier, which may be too easy, the precursor alone first goes on depositing at 300 °C in rev-vdW-DF2. Only bare C atoms and chains become graphite, so any other fragments can jam the face, and delay that by over 100 K.", "rev-vdW-DF2": 323.0, "r²SCAN+rVV10": 323.0, "optB88-vdW": 323.0, "RPBE": 323.0}, {"member": "Ru(10-11)", "note": "Perhaps lower in rev-vdW-DF2, r²SCAN+rVV10, optB88-vdW and RPBE. The precursor's carbon has no sink in the model's main runs, so any that stays shuts the face, and limits the growth by assumption. A lack of deposition by the precursor alone, or a window's upper end, is therefore no sign that it's stable. In the other limit, if its carbon can also become graphite with no barrier, which may be too easy, the precursor alone first goes on depositing at 275 °C in rev-vdW-DF2. Only bare C atoms and chains become graphite, so any other fragments can jam the face, and delay that by over 100 K. Near or below the simulated amounts of O*, DFT's layers rebuild the face or react, so their saturation is unsure, and a real face may go on reacting.", "rev-vdW-DF2": 323.0, "r²SCAN+rVV10": 323.0, "optB88-vdW": 323.0, "RPBE": 323.0}, {"member": "Ru(10-15)", "note": "Perhaps lower in rev-vdW-DF2, r²SCAN+rVV10, optB88-vdW and RPBE. In the model all sites are alike, and each fragment and top has the best place that was found, so on this face every site can act as the step's edge, and the terraces have no paths of their own. As the precursor lands, a ligand already lets go of much of its hold on the metal, so its binding includes that, and its first barriers aren't those of the whole molecule. Whether a search finds such a form is partly chance, and can make similar precursors' binding differ by over 2 eV. The precursor's carbon has no sink in the model's main runs, so any that stays shuts the face, and limits the growth by assumption. A lack of deposition by the precursor alone, or a window's upper end, is therefore no sign that it's stable. In the other limit, if its carbon can also become graphite with no barrier, which may be too easy, the precursor alone first goes on depositing at 125 °C in rev-vdW-DF2. Only bare C atoms and chains become graphite, so any other fragments can jam the face, and delay that by over 100 K. Near or below the simulated amounts of O*, DFT's layers rebuild the face or react, so their saturation is unsure, and a real face may go on reacting.", "rev-vdW-DF2": 323.0, "r²SCAN+rVV10": 323.0, "optB88-vdW": 323.0, "RPBE": 323.0}], "agreement": {"margin": 25.0, "all methods but RPBE": {"on_each_member's_sign": {"agree": 3, "disagree": 0}, "on_each_pair's_order": {"agree": 0, "disagree": 0, "too_close_to_tell": 3}}, "all methods": {"on_each_member's_sign": {"agree": 3, "disagree": 0}, "on_each_pair's_order": {"agree": 0, "disagree": 0, "too_close_to_tell": 3}}, "r²SCAN+rVV10 against rev-vdW-DF2": {"on_each_member's_sign": {"agree": 3, "disagree": 0}, "on_each_pair's_order": {"agree": 0, "disagree": 0, "too_close_to_tell": 3}, "mean_difference": 0.0, "mean_absolute_difference_as_percent_of_the_mean_size": 0.0, "mean_absolute_difference_in_changes_between_members_as_percent_of_their_mean_size": null}, "optB88-vdW against rev-vdW-DF2": {"on_each_member's_sign": {"agree": 3, "disagree": 0}, "on_each_pair's_order": {"agree": 0, "disagree": 0, "too_close_to_tell": 3}, "mean_difference": 0.0, "mean_absolute_difference_as_percent_of_the_mean_size": 0.0, "mean_absolute_difference_in_changes_between_members_as_percent_of_their_mean_size": null}, "RPBE against rev-vdW-DF2": {"on_each_member's_sign": {"agree": 3, "disagree": 0}, "on_each_pair's_order": {"agree": 0, "disagree": 0, "too_close_to_tell": 3}, "mean_difference": 0.0, "mean_absolute_difference_as_percent_of_the_mean_size": 0.0, "mean_absolute_difference_in_changes_between_members_as_percent_of_their_mean_size": null}}}, {"quantity": "the lowest temperature at which the precursor by itself goes on depositing if its carbon can also become graphite with no barrier, in K", "methods_and_checks": ["Our own mean-field simulations of thermal ALD on one face of the film, every 25 °C from 50 to 650 °C, with rate constants from plane-wave DFT: rev-vdW-DF2's structures and vibrations, and each functional's single points. Doses are 10 Pa of the precursor for 2 s and 100 Pa of each co-reactant for 10 s. optB88-vdW is close kin to rev-vdW-DF2, and RPBE has no dispersion, which can give a molecule a false barrier to landing. The model has only the film's own surface and buries free carbon only where a quantity says so, so it can miss the decomposition that ends a real window. It assumes that by-products never return, so that an uphill cycle can run, that a dose of Si or B limits itself, and that just one layer of a compound film can react in a cycle, and mixes freely. It also assumes that H and a co-reactant's own species don't crowd the precursor's, though in DFT's layers they do. Many windows rest on that, so a note gives rev-vdW-DF2's value with shared crowding where it differs. Each cycle has its own list of steps, whose choice can change a carbon-bearing precursor's growth hundreds of times, and decide whether there is any. A full layer can jam, since a step's products need their whole size in it, which can give a false lack of growth. Growth can be very sensitive to those sizes: making one residue 7% smaller cut one cycle's a hundredfold, and giving fragments that differ only in H their own sizes, in place of one, moved some onsets by over 200 K, in several functionals alike. Growth counts as the film's where it's near its composition, the precursor doesn't go on depositing with its residues, and no one foreign solid stays favoured, with over one atom a nm² of its foreign elements on the face, through all the doses (in unlimited growth, the precursor's) of the last cycle, or of most of the last ones where they swing. One usually is after some dose, so a real film may be impure. Growth doesn't count as self-limited where a longer dose of the precursor, or of a co-reactant with Al or Zn, was found to raise the deposit steeply, to several layers. All four functionals put every checked deposition from a halide, a carbonyl or RuO4 too far uphill, by about half of its enthalpy's mean size, so a lack of growth, or etching, may be false even where they agree. This model missed our pass mark against published processes (70% of each outcome right, and temperatures within 50 K, better than guessing their median and 75% in order). So did an earlier version, whose cases guided its changes. It ran at its own doses, on flat faces, and is fitted to no case, but wasn't built blind to any. Growth counted, self-limited or not, at any temperature that the paper tried, unless one foreign solid stayed favoured. The figures are rev-vdW-DF2's. Its new cases are too few for a pass. Of 6 processes that grew the metal, it grew it in 3, but all of those are just old cases with one more dose. In 6 that grew an oxide or a nitride, it grew no metal, but nothing else either. For 7 precursors, its temperatures of decomposition were a mean 219 K from the published ones (42% of the absolute temperature; +162 K with its sign), or 120 K (23%; +40 K) if their carbon can become graphite, against 85 K for guessing their median. Many of the published ones are only upper bounds, and one is disputed. On the old cases, which are no test of the changes, it grew the metal in 19 of the 24 that did (RPBE in 4, and rev-vdW-DF2 in 2 if every adsorbate crowds every other), and wrongly in 3 of the 11 that didn't. It was off by 78 K (16%; +58 K) in 18 lowest reported temperatures of growth, against 47 K for guessing, and by 267 K (50%; +255 K) in 8 of decomposition, or 126 K (24%; +37 K) with graphite, against 86 K. Temperatures outside 50 to 650 °C count as those ends, and without graphite 9 of the 15 precursors didn't decompose below 650 °C. Most of the processes that grew the metal burn the ligands of Ru, Rh or Ir, and none confirms the model's growth from a chloride, or of a silicide or an aluminide. The model also missed our pass mark on published processes for Co, Cu, Ni, Pt, W and four nitrides, with no silicide or aluminide among them. They were listed beforehand, but the model was then changed after runs on closely related cycles, and a few weren't calculated. In rev-vdW-DF2 it grew the metal in 13 of 15 that did (7 if every adsorbate crowds every other, and 4 in RPBE), though two of those were only a Cu precursor's own decomposition. The count stayed at 13 until more of nitrogen's steps were added, which made it 14, but that came after these results had been seen, so the gain is no test. It grew the metal in just 2 of 12 more that had been set aside as poorer tests. It grew a conducting nitride in 2 of 10 that did, and only from 450 °C. Of 28 that gave an oxide, another nitride or nothing, it wrongly grew the conductor in 11 (4 with that crowding), and nothing in 14. With O₂ or O₃ as the only co-reactant, all 12 processes of Co, Cu, Ni and W really gave oxides, but it gave the metal in 7. It was off by a mean 122 K (23% of the absolute temperature; +89 K with its sign) in 11 lowest reported temperatures of growth, most of all on the nitrides, against 79 K for guessing their median. In 11 temperatures of decomposition, many only bounds and none on Cu or Ni, it was off by 264 K (51%; +264 K), or 135 K (26%; +84 K) with graphite, against 66 K. Those figures count as 650 °C the 2 that didn't grow below that, and the 7 that didn't decompose (1 with graphite)."], "members": [{"member": "Ru(0001)", "note": "The precursor's carbon has no sink in the model's main runs, so any that stays shuts the face, and limits the growth by assumption. A lack of deposition by the precursor alone, or a window's upper end, is therefore no sign that it's stable. In the other limit, if its carbon can also become graphite with no barrier, which may be too easy, the precursor alone first goes on depositing at 300 °C in rev-vdW-DF2. Only bare C atoms and chains become graphite, so any other fragments can jam the face, and delay that by over 100 K.", "rev-vdW-DF2": 573.0, "r²SCAN+rVV10": 598.0, "optB88-vdW": 573.0, "RPBE": 473.0}, {"member": "Ru(10-11)", "note": "With shared crowding, 523 K. The precursor's carbon has no sink in the model's main runs, so any that stays shuts the face, and limits the growth by assumption. A lack of deposition by the precursor alone, or a window's upper end, is therefore no sign that it's stable. In the other limit, if its carbon can also become graphite with no barrier, which may be too easy, the precursor alone first goes on depositing at 275 °C in rev-vdW-DF2. Only bare C atoms and chains become graphite, so any other fragments can jam the face, and delay that by over 100 K. Near or below the simulated amounts of O*, DFT's layers rebuild the face or react, so their saturation is unsure, and a real face may go on reacting.", "rev-vdW-DF2": 548.0, "r²SCAN+rVV10": 548.0, "optB88-vdW": 573.0, "RPBE": 473.0}, {"member": "Ru(10-15)", "note": "With shared crowding, 473 K. In the model all sites are alike, and each fragment and top has the best place that was found, so on this face every site can act as the step's edge, and the terraces have no paths of their own. As the precursor lands, a ligand already lets go of much of its hold on the metal, so its binding includes that, and its first barriers aren't those of the whole molecule. Whether a search finds such a form is partly chance, and can make similar precursors' binding differ by over 2 eV. The precursor's carbon has no sink in the model's main runs, so any that stays shuts the face, and limits the growth by assumption. A lack of deposition by the precursor alone, or a window's upper end, is therefore no sign that it's stable. In the other limit, if its carbon can also become graphite with no barrier, which may be too easy, the precursor alone first goes on depositing at 125 °C in rev-vdW-DF2. Only bare C atoms and chains become graphite, so any other fragments can jam the face, and delay that by over 100 K. Near or below the simulated amounts of O*, DFT's layers rebuild the face or react, so their saturation is unsure, and a real face may go on reacting.", "rev-vdW-DF2": 398.0, "r²SCAN+rVV10": 423.0, "optB88-vdW": 398.0, "RPBE": 398.0}], "agreement": {"margin": 25.0, "all methods but RPBE": {"on_each_member's_sign": {"agree": 3, "disagree": 0}, "on_each_pair's_order": {"agree": 2, "disagree": 0, "too_close_to_tell": 1}}, "all methods": {"on_each_member's_sign": {"agree": 3, "disagree": 0}, "on_each_pair's_order": {"agree": 2, "disagree": 0, "too_close_to_tell": 1}}, "r²SCAN+rVV10 against rev-vdW-DF2": {"on_each_member's_sign": {"agree": 3, "disagree": 0}, "on_each_pair's_order": {"agree": 2, "disagree": 0, "too_close_to_tell": 1}, "mean_difference": 16.7, "mean_absolute_difference_as_percent_of_the_mean_size": 3.3, "mean_absolute_difference_in_changes_between_members_as_percent_of_their_mean_size": 14.3}, "optB88-vdW against rev-vdW-DF2": {"on_each_member's_sign": {"agree": 3, "disagree": 0}, "on_each_pair's_order": {"agree": 2, "disagree": 0, "too_close_to_tell": 1}, "mean_difference": 8.33, "mean_absolute_difference_as_percent_of_the_mean_size": 1.6, "mean_absolute_difference_in_changes_between_members_as_percent_of_their_mean_size": 14.3}, "RPBE against rev-vdW-DF2": {"on_each_member's_sign": {"agree": 3, "disagree": 0}, "on_each_pair's_order": {"agree": 2, "disagree": 0, "too_close_to_tell": 1}, "mean_difference": -58.3, "mean_absolute_difference_as_percent_of_the_mean_size": 11.5, "mean_absolute_difference_in_changes_between_members_as_percent_of_their_mean_size": 57.1}}}, {"quantity": "the width of the film's window of self-limited growth up to 400 °C, in K (25 for each temperature in it)", "methods_and_checks": ["Our own mean-field simulations of thermal ALD on one face of the film, every 25 °C from 50 to 650 °C, with rate constants from plane-wave DFT: rev-vdW-DF2's structures and vibrations, and each functional's single points. Doses are 10 Pa of the precursor for 2 s and 100 Pa of each co-reactant for 10 s. optB88-vdW is close kin to rev-vdW-DF2, and RPBE has no dispersion, which can give a molecule a false barrier to landing. The model has only the film's own surface and buries free carbon only where a quantity says so, so it can miss the decomposition that ends a real window. It assumes that by-products never return, so that an uphill cycle can run, that a dose of Si or B limits itself, and that just one layer of a compound film can react in a cycle, and mixes freely. It also assumes that H and a co-reactant's own species don't crowd the precursor's, though in DFT's layers they do. Many windows rest on that, so a note gives rev-vdW-DF2's value with shared crowding where it differs. Each cycle has its own list of steps, whose choice can change a carbon-bearing precursor's growth hundreds of times, and decide whether there is any. A full layer can jam, since a step's products need their whole size in it, which can give a false lack of growth. Growth can be very sensitive to those sizes: making one residue 7% smaller cut one cycle's a hundredfold, and giving fragments that differ only in H their own sizes, in place of one, moved some onsets by over 200 K, in several functionals alike. Growth counts as the film's where it's near its composition, the precursor doesn't go on depositing with its residues, and no one foreign solid stays favoured, with over one atom a nm² of its foreign elements on the face, through all the doses (in unlimited growth, the precursor's) of the last cycle, or of most of the last ones where they swing. One usually is after some dose, so a real film may be impure. Growth doesn't count as self-limited where a longer dose of the precursor, or of a co-reactant with Al or Zn, was found to raise the deposit steeply, to several layers. All four functionals put every checked deposition from a halide, a carbonyl or RuO4 too far uphill, by about half of its enthalpy's mean size, so a lack of growth, or etching, may be false even where they agree. This model missed our pass mark against published processes (70% of each outcome right, and temperatures within 50 K, better than guessing their median and 75% in order). So did an earlier version, whose cases guided its changes. It ran at its own doses, on flat faces, and is fitted to no case, but wasn't built blind to any. Growth counted, self-limited or not, at any temperature that the paper tried, unless one foreign solid stayed favoured. The figures are rev-vdW-DF2's. Its new cases are too few for a pass. Of 6 processes that grew the metal, it grew it in 3, but all of those are just old cases with one more dose. In 6 that grew an oxide or a nitride, it grew no metal, but nothing else either. For 7 precursors, its temperatures of decomposition were a mean 219 K from the published ones (42% of the absolute temperature; +162 K with its sign), or 120 K (23%; +40 K) if their carbon can become graphite, against 85 K for guessing their median. Many of the published ones are only upper bounds, and one is disputed. On the old cases, which are no test of the changes, it grew the metal in 19 of the 24 that did (RPBE in 4, and rev-vdW-DF2 in 2 if every adsorbate crowds every other), and wrongly in 3 of the 11 that didn't. It was off by 78 K (16%; +58 K) in 18 lowest reported temperatures of growth, against 47 K for guessing, and by 267 K (50%; +255 K) in 8 of decomposition, or 126 K (24%; +37 K) with graphite, against 86 K. Temperatures outside 50 to 650 °C count as those ends, and without graphite 9 of the 15 precursors didn't decompose below 650 °C. Most of the processes that grew the metal burn the ligands of Ru, Rh or Ir, and none confirms the model's growth from a chloride, or of a silicide or an aluminide. The model also missed our pass mark on published processes for Co, Cu, Ni, Pt, W and four nitrides, with no silicide or aluminide among them. They were listed beforehand, but the model was then changed after runs on closely related cycles, and a few weren't calculated. In rev-vdW-DF2 it grew the metal in 13 of 15 that did (7 if every adsorbate crowds every other, and 4 in RPBE), though two of those were only a Cu precursor's own decomposition. The count stayed at 13 until more of nitrogen's steps were added, which made it 14, but that came after these results had been seen, so the gain is no test. It grew the metal in just 2 of 12 more that had been set aside as poorer tests. It grew a conducting nitride in 2 of 10 that did, and only from 450 °C. Of 28 that gave an oxide, another nitride or nothing, it wrongly grew the conductor in 11 (4 with that crowding), and nothing in 14. With O₂ or O₃ as the only co-reactant, all 12 processes of Co, Cu, Ni and W really gave oxides, but it gave the metal in 7. It was off by a mean 122 K (23% of the absolute temperature; +89 K with its sign) in 11 lowest reported temperatures of growth, most of all on the nitrides, against 79 K for guessing their median. In 11 temperatures of decomposition, many only bounds and none on Cu or Ni, it was off by 264 K (51%; +264 K), or 135 K (26%; +84 K) with graphite, against 66 K. Those figures count as 650 °C the 2 that didn't grow below that, and the 7 that didn't decompose (1 with graphite)."], "members": [{"member": "Ru(0001)", "note": "With shared crowding, 0 K. The precursor's own deposition leaves 200 K of rev-vdW-DF2's window if its carbon can also become graphite with no barrier. At 250 °C rev-vdW-DF2 favours solid C after Ru(tmm)(CO)3, by 1.01 eV an atom; and RuO2 after O3, by 0.84 eV an atom. The model keeps such atoms on top, for another dose to remove, so a real film may be less pure, or that solid. The precursor's carbon has no sink in the model's main runs, so any that stays shuts the face, and limits the growth by assumption. A lack of deposition by the precursor alone, or a window's upper end, is therefore no sign that it's stable. In the other limit, if its carbon can also become graphite with no barrier, which may be too easy, the precursor alone first goes on depositing at 300 °C in rev-vdW-DF2. Only bare C atoms and chains become graphite, so any other fragments can jam the face, and delay that by over 100 K.", "rev-vdW-DF2": 300.0, "r²SCAN+rVV10": 275.0, "optB88-vdW": 275.0, "RPBE": 300.0}, {"member": "Ru(10-11)", "note": "With shared crowding, 0 K. The precursor's own deposition leaves 175 K of rev-vdW-DF2's window if its carbon can also become graphite with no barrier. At 250 °C rev-vdW-DF2 favours solid C after Ru(tmm)(CO)3, by 0.78 eV an atom; and RuO2 after O3, by 0.75 eV an atom. The model keeps such atoms on top, for another dose to remove, so a real film may be less pure, or that solid. The precursor's carbon has no sink in the model's main runs, so any that stays shuts the face, and limits the growth by assumption. A lack of deposition by the precursor alone, or a window's upper end, is therefore no sign that it's stable. In the other limit, if its carbon can also become graphite with no barrier, which may be too easy, the precursor alone first goes on depositing at 275 °C in rev-vdW-DF2. Only bare C atoms and chains become graphite, so any other fragments can jam the face, and delay that by over 100 K. RuO3 leaves as fast as its vapour pressure in the model allows at 650 °C in r²SCAN+rVV10. That rate is an upper bound, and the pressure can be several powers of ten off, so any etching, onset or end of growth there is unsure. Near or below the simulated amounts of O*, DFT's layers rebuild the face or react, so their saturation is unsure, and a real face may go on reacting.", "rev-vdW-DF2": 325.0, "r²SCAN+rVV10": 275.0, "optB88-vdW": 325.0, "RPBE": 300.0}, {"member": "Ru(10-15)", "note": "With shared crowding, 0 K. The precursor's own deposition leaves 0 K of rev-vdW-DF2's window if its carbon can also become graphite with no barrier. At 275 °C rev-vdW-DF2 favours solid C after Ru(tmm)(CO)3, by 0.94 eV an atom; and RuO2 after O3, by 0.70 eV an atom. The model keeps such atoms on top, for another dose to remove, so a real film may be less pure, or that solid. In the model all sites are alike, and each fragment and top has the best place that was found, so on this face every site can act as the step's edge, and the terraces have no paths of their own. As the precursor lands, a ligand already lets go of much of its hold on the metal, so its binding includes that, and its first barriers aren't those of the whole molecule. Whether a search finds such a form is partly chance, and can make similar precursors' binding differ by over 2 eV. The precursor's carbon has no sink in the model's main runs, so any that stays shuts the face, and limits the growth by assumption. A lack of deposition by the precursor alone, or a window's upper end, is therefore no sign that it's stable. In the other limit, if its carbon can also become graphite with no barrier, which may be too easy, the precursor alone first goes on depositing at 125 °C in rev-vdW-DF2. Only bare C atoms and chains become graphite, so any other fragments can jam the face, and delay that by over 100 K. RuO2 or RuO3 leaves as fast as its vapour pressure in the model allows at 550 to 650 °C in rev-vdW-DF2; 600 to 650 °C in r²SCAN+rVV10; 525 to 650 °C in optB88-vdW; 400 to 600 °C in RPBE. That rate is an upper bound, and the pressure can be several powers of ten off, so any etching, onset or end of growth there is unsure. Up to 400 °C the film is etched as RuO4 in only some functionals (275 to 400 °C in RPBE), so that may be their error. Near or below the simulated amounts of O*, DFT's layers rebuild the face or react, so their saturation is unsure, and a real face may go on reacting.", "rev-vdW-DF2": 300.0, "r²SCAN+rVV10": 300.0, "optB88-vdW": 275.0, "RPBE": 75.0}], "agreement": {"margin": 25.0, "all methods but RPBE": {"on_each_member's_sign": {"agree": 3, "disagree": 0}, "on_each_pair's_order": {"agree": 0, "disagree": 0, "too_close_to_tell": 3}}, "all methods": {"on_each_member's_sign": {"agree": 3, "disagree": 0}, "on_each_pair's_order": {"agree": 0, "disagree": 0, "too_close_to_tell": 3}}, "r²SCAN+rVV10 against rev-vdW-DF2": {"on_each_member's_sign": {"agree": 3, "disagree": 0}, "on_each_pair's_order": {"agree": 0, "disagree": 0, "too_close_to_tell": 3}, "mean_difference": -25.0, "mean_absolute_difference_as_percent_of_the_mean_size": 8.1, "mean_absolute_difference_in_changes_between_members_as_percent_of_their_mean_size": null}, "optB88-vdW against rev-vdW-DF2": {"on_each_member's_sign": {"agree": 3, "disagree": 0}, "on_each_pair's_order": {"agree": 0, "disagree": 0, "too_close_to_tell": 3}, "mean_difference": -16.7, "mean_absolute_difference_as_percent_of_the_mean_size": 5.4, "mean_absolute_difference_in_changes_between_members_as_percent_of_their_mean_size": null}, "RPBE against rev-vdW-DF2": {"on_each_member's_sign": {"agree": 3, "disagree": 0}, "on_each_pair's_order": {"agree": 0, "disagree": 0, "too_close_to_tell": 3}, "mean_difference": -83.3, "mean_absolute_difference_as_percent_of_the_mean_size": 27.0, "mean_absolute_difference_in_changes_between_members_as_percent_of_their_mean_size": null}}}]}